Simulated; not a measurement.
{"formula": "V7Au", "space_group": "Pm-3", "property": "plasma frequency and Fermi velocity", "method": {"name": "r²SCAN", "program": "The DFT code and BoltzTraP2 26.3.1", "known_error": "In our tests on 28 metals, its plasma frequencies missed the measured ones by 13% in the median and were mostly too high, most of all in the magnets Fe and FeSn, at 1.7 and 2.6 times the measured."}, "notes": ["BoltzTraP2 interpolated the bands from 680 irreducible k-points. The sums over the Fermi surface are at 300 K, without spin–orbit coupling. The plasma frequency is Drude's, unscreened. All electrons are taken to have one mean free path λ, which isn't calculated. Correlations that make electrons heavier are left out."], "structure": {"cell": {"a": 4.793}, "sites": [["V", "1a", 0, 0, 0], ["V", "6f", 0.242, 0, 0.5], ["Au", "1b", 0.5, 0.5, 0.5]], "relaxed_in": "r²SCAN", "starting_structure": "a guess, made by putting other elements into another crystal's structure, and relaxing or resizing it with learned potentials"}, "values": {"plasma_frequency_eV": 3.97, "rms_fermi_velocity_1e5_m_per_s": 2.64, "resistivity_times_mean_free_path_1e-16_ohm_m2": 8.86}, "ground_state": {"method": "r²SCAN", "program": "dft", "energy_above_hull_meV_per_atom": 0, "magnetic_order": "none"}, "notes_on_the_results": {"notes": ["On their own k-mesh, these sums have 1.19 states per eV and atom at the Fermi level."]}, "run_times": {"this_property": ["r²SCAN single point with band energies, 2 runs (8 atoms, 432 k-points): 12 s (bands at 48 k-points) and 16 s (bands at 121 k-points) on 4 vCPUs (AMD EPYC).", "r²SCAN single point with band energies, 5 runs (8 atoms, 432 k-points): from 10 s (bands at 680 k-points) to 14 s (bands at 320 k-points) on 16 vCPUs (AMD EPYC), summing to 57 s.", "BoltzTraP2, band interpolation and Boltzmann transport, 4 runs (8 atoms, 7 bands): from 5 s (48 irreducible k-points) to 10 s (680 irreducible k-points) on 4 vCPUs (AMD EPYC), summing to 26 s.", "Together these used 19 vCPU-minutes."]}}